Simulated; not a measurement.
{"formula": "Y3IrC4", "space_group": "Immm", "property": "plasma frequency and Fermi velocity", "method": {"name": "r²SCAN", "program": "The DFT code and BoltzTraP2 26.3.1", "known_error": "In our tests on 28 metals, its plasma frequencies missed the measured ones by 13% in the median and were mostly too high, most of all in the magnets Fe and FeSn, at 1.7 and 2.6 times the measured."}, "notes": ["BoltzTraP2 interpolated the bands from 312 irreducible k-points. The sums over the Fermi surface are at 300 K, without spin–orbit coupling. The plasma frequency is Drude's, unscreened. All electrons are taken to have one mean free path λ, which isn't calculated. Correlations that make electrons heavier are left out."], "structure": {"cell": {"a": 3.795, "b": 4.536, "c": 12.936}, "sites": [["Y", "2a", 0, 0, 0], ["Y", "4j", 0.5, 0, 0.3121], ["Ir", "2c", 0.5, 0.5, 0], ["C", "8l", 0, 0.3393, 0.3769]], "relaxed_in": "r²SCAN", "starting_structure": "a guess, made by putting other elements into another crystal's structure, and relaxing or resizing it with learned potentials"}, "values": {"plasma_frequency_eV": 3.49, "rms_fermi_velocity_1e5_m_per_s": 4.44, "resistivity_times_mean_free_path_1e-16_ohm_m2": 18.8, "lowest_plasma_frequency_eV": 2.02, "highest_plasma_frequency_eV": 4.46, "resistivity_times_mean_free_path_along_best_axis_1e-16_ohm_m2": 10.9, "resistivity_times_mean_free_path_along_worst_axis_1e-16_ohm_m2": 47.3}, "ground_state": {"method": "r²SCAN", "program": "dft", "energy_above_hull_meV_per_atom": 79, "magnetic_order": "none"}, "notes_on_the_results": {"notes": ["The plasma frequency is 4.46 eV along b, 3.53 along a and 2.02 along c, with a root mean square of 3.49. On their own k-mesh, these sums have 0.33 states per eV and atom at the Fermi level.", "The resistivity times λ is 10.9 × 10⁻¹⁶ Ω m² along b, 21.6 along a and 47.3 along c, with a harmonic mean of 18.8."]}, "run_times": {"this_property": ["r²SCAN single point with band energies (8 atoms, 405 k-points, bands at 130 k-points): 11 s on 4 vCPUs (AMD EPYC).", "r²SCAN single point with band energies, 2 runs (8 atoms, 405 k-points): 5 s (bands at 312 k-points) and 6 s (bands at 320 k-points) on 16 vCPUs (AMD EPYC).", "BoltzTraP2, band interpolation and Boltzmann transport, 2 runs (8 atoms, 3 bands): 5 s (130 irreducible k-points) and 5 s (312 irreducible k-points) on 4 vCPUs (AMD EPYC).", "Together these used 4.3 vCPU-minutes."]}}